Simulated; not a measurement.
{"property": "structure and energy of a dislocation's core", "host": "C", "host_structure": "diamond-cubic", "dislocation": "perfect 60° dislocation", "burgers_vector": "1/2⟨110⟩, 2.52 Å long", "line": "⟨110⟩", "glide_plane": "{111}", "form": "another bonding, which relaxed from the start 'shuffle set, reconstructed', split or spread over 5 Å", "series": "The perfect 60° dislocation by host and by form, and the dislocations of diamond.", "cell": "A periodic cell of 288 atoms, 5.0 Å long along the line, has two straight dislocations of opposite sign. Each lies 11 Å from the nearest other, and the cell was strained to cancel its mean stress, except along the line. They were begun undissociated, and the cell is too small for widely split partials.", "method": "Plane-wave PAW DFT, at 0 K, with no vibrations or spin–orbit coupling. Every run has a cutoff of 330 eV (the middle of its fade, and below the program's default for many elements) and Gaussian smearing of 0.01 eV. r²SCAN relaxed the structures, at its own lattice. The values in HSE06 and a dielectric-dependent r²SCAN hybrid (17.3% exact exchange, which is 1/ε∞ in r²SCAN) are single points on those. Each supercell's energy follows the DFT code's search for lower electronic states, magnetic ones included. Forces are under 0.005 eV/Å on a 1×1×2 k-mesh that is shifted by a quarter step. The final energies and bands are on Γ-centred meshes, of 1×1×6 in r²SCAN, and 1×1×4 in HSE06 and the dielectric-dependent r²SCAN hybrid.", "search": "Classical potentials, fitted to other crystals of this sort or to this one, relaxed 9527 starts from elasticity, some after heating. DFT relaxed 4 of their low or well-known forms. The learned potential PET-MAD then relaxed 320 random leaps from the lowest, and DFT relaxed none of its other forms. Only neutral cells of this period were tried.", "definition": "Energies are for each Å of one dislocation, as the mean of the two. The excess is over the same atoms in the perfect crystal, and depends on this cell. The core's energy is that less the array's anisotropic elastic energy, such that a lone dipole of width d along x has 2 E_core + 2 K ln(d/b). So it depends on the choice of b as the core's radius. The excess volume is the cell's over the crystal's for the same atoms, at the crystal's length along the line. It includes the change that would cancel the relaxation's leftover stress, by linear elasticity. Forms are compared by the core's energy, with r²SCAN's elastic energies in every method.", "known_errors": "This kind of calculation missed its check against measurements. Only 4 of 11 HSE06 level depths were within a factor of 1.5 (median error 61%), and those of partials in CdTe, ZnSe and GaN, which charge each other in these cells, were 680–850% too deep. r²SCAN matched 9 of 11 imaged forms, no better than guessing, missing AlN's edge and GaN's mixed core. Two spacings in CdTe were 1% and 11% too wide. Energies and bond lengths are unchecked. For the lowest forms of 12 partials and Lomer dislocations, a cell with 1.8 times the atoms changed the core's energy by 0.005 eV/Å (2%) on average, and the array's HSE06 gap by 0.05 eV (5%). Split and metallic cores can change several times as much. In 19 random cases, twice as many leaps from another seed found a lower form twice, by up to 0.015 eV/Å (4%), and once missed the first search's, by 0.07 eV/Å (12%). In 58 tests of r²SCAN, PBEsol and RPBE on small cells, these settings gave forces within 0.5% of those at 600 eV with the default cores.", "doubts": ["Some of these results are doubtful; see the notes after them."], "excess_energy_eV_per_ang": {"r²SCAN": 4.183, "HSE06": 4.287, "dielectric-dependent r²SCAN hybrid": 4.311}, "agreement": "They span 0.128 eV/Å, or 3% of their mean size.", "in_r²SCAN": {"core_energy_eV_per_ang": 1.635, "elastic_energy_eV_per_ang": 2.548, "prefactor_K_eV_per_ang": 1.817, "excess_volume_ang3_per_ang": 2.4, "crystal": {"lattice_ang": {"a": 3.56}, "stiffness_GPa": {"C11": 1115, "C12": 120, "C44": 589}}}, "forms": {"energy_over_r²SCAN's_lowest_form_eV_per_ang": {"glide set, with a 5/7 ring and its core atoms paired along the line (rings as seen along the line)": {"r²SCAN": 0.0, "HSE06": 0.0, "dielectric-dependent r²SCAN hybrid": 0.0}, "another bonding, which relaxed from the start 'shuffle set, reconstructed', split or spread over 5 Å": {"r²SCAN": 0.47, "HSE06": 0.508, "dielectric-dependent r²SCAN hybrid": 0.469}, "another bonding, which relaxed from the start 'shuffle set, with a fivefold column'": {"r²SCAN": 0.662, "HSE06": 0.753, "dielectric-dependent r²SCAN hybrid": 0.696}}, "agreement": "No method puts another form more than 0.005 eV/Å below r²SCAN's lowest.", "caution": "Some of these results are doubtful; see the notes after them.", "starts_that_gave_no_form_of_their_own": {"glide set, with a 5/7 ring and a single period": "It became like the form: glide set, with a 5/7 ring and its core atoms paired along the line (rings as seen along the line)."}, "notes_on_the_results": {"caution": ["The forms' two cores ended from 11 to 14 Å apart along x. The elastic term makes up for that only roughly: one 60° core of Si differed by 0.06 eV/Å (18%) between 17 and 21 Å."]}}, "Kohn_Sham_levels": {"about": "In eV above the perfect crystal's valence edge, as the potential at the atoms farthest from the cores places it, and at the mesh's k-points. Each lowest_empty_level includes any fall that r²SCAN finds on a mesh with 3×3 points across the line, which catches valleys away from Γ. They include the shifts from the array's strain. Where has_gap is false, bands overlap or are partly filled. bands has up to four filled and four empty ones that reach into the gap (in a magnetic cell each is one spin's), each as its lowest and highest level, its filling, and at its end nearest mid-gap its shares within 2.3 bonds of each core (where an even spread gives 0.10).", "r²SCAN": {"crystal's_gap": 4.38, "highest_filled_level": 0.33, "lowest_empty_level": 2.4, "has_gap": true, "sum_of_the_moments'_sizes_muB": 2.64}, "HSE06": {"crystal's_gap": 5.29, "highest_filled_level": 0.38, "lowest_empty_level": 3.16, "has_gap": true, "sum_of_the_moments'_sizes_muB": 2.68, "bands": [[0.07, 0.22, 1.0, 0.37, 0.37], [0.07, 0.22, 1.0, 0.37, 0.37], [0.33, 0.38, 1.0, 0.36, 0.36], [0.33, 0.38, 1.0, 0.36, 0.36], [3.16, 3.25, 0.0, 0.4, 0.4], [3.16, 3.25, 0.0, 0.4, 0.4], [3.22, 3.39, 0.0, 0.39, 0.4], [3.22, 3.39, 0.0, 0.4, 0.39]]}, "dielectric-dependent r²SCAN hybrid": {"crystal's_gap": 5.59, "highest_filled_level": 0.25, "lowest_empty_level": 3.73, "has_gap": true, "sum_of_the_moments'_sizes_muB": 2.76}}, "structure_in_r²SCAN": {"about": "z is along the line, and y normal to {111}. The atoms nearest to a core are given as element, x, y and z in Å from its middle, and Löwdin charge in e (less the cell's mean). Atoms count as bonded within 1.2 times the crystal's bond.", "cell_ang": [[11.93, -12.43, -0.64], [14.39, 12.43, 0.25], [0.0, 0.0, 5.03]], "one of the two cores": {"period_ang": 2.52, "in_5.03_ang_of_line": {"rings_of_3_4_5_or_7_atoms": {"5": 8, "7": 4}, "atoms_without_their_four_usual_neighbours": {"C bonded to 3 C": 2}}, "shortest_and_longest_bonds_ang": {"C–C": [1.44, 1.75]}, "least_and_greatest_bond_angle_deg": [88, 145], "least_and_greatest_Voronoi_volume_percent_over_the_crystal's": [-9.4, 19.6], "atoms": ["C 0.04 -0.23 0.50 -0.01", "C 0.04 -0.23 3.02 -0.01", "C 0.28 -1.12 1.76 0.01", "C 0.28 -1.12 4.27 0.01", "C 1.38 0.60 3.18 0.00", "C 1.38 0.60 0.66 0.00", "C -1.56 -0.14 0.33 0.00", "C -1.56 -0.14 2.85 0.00", "C 2.08 0.09 4.42 0.02", "C 2.08 0.09 1.91 0.02", "C 1.76 -1.40 1.84 0.00", "C 1.76 -1.40 4.35 0.00", "C -0.53 2.21 2.29 -0.04", "C -0.53 2.21 4.80 -0.04", "C -0.80 -2.15 1.67 -0.01", "C -0.80 -2.15 4.19 -0.01", "C -1.60 -1.71 0.37 0.03", "C -1.60 -1.71 2.89 0.03", "C -2.33 0.41 4.00 0.01", "C -2.33 0.41 1.48 0.01", "C 1.52 2.07 0.82 0.01", "C 1.52 2.07 3.34 0.01", "C 0.86 2.59 2.15 0.01", "C 0.86 2.59 4.67 0.01", "C -1.22 2.55 1.07 0.00", "C -1.22 2.55 3.59 0.00"]}}, "notes_on_the_results": {"doubts": ["A core is split or spread over 5 Å, so its parts lie nearer to the other dislocation than its middle does, and its energy depends on this cell more than a compact one's."]}, "run_times": ["r²SCAN relaxations of a clean dipole's atoms and cell, in the DFT code, 2 runs (288 atoms): 241 to 849 s each on 8 vCPUs (AMD EPYC).", "r²SCAN band edges of a clean dipole, in the DFT code, 2 runs (288 atoms): 26 to 38 s each on 16 vCPUs (AMD EPYC).", "r²SCAN band edges of a clean dipole, in the DFT code (288 atoms): 17 s on one H200.", "r²SCAN single point of a clean dipole, with a search for lower electronic states, in the DFT code (288 atoms): 343 s on 8 vCPUs (AMD EPYC).", "HSE06 single point of a clean dipole, with a search for lower electronic states, in the DFT code (288 atoms): 16 s on one H100.", "dielectric-dependent r²SCAN hybrid single point of a clean dipole, with a search for lower electronic states, in the DFT code (288 atoms): 21 s on one H100.", "a search for other forms of the cores, with the learned potential PET-MAD, 2 runs (288 atoms): 770 to 1,020 s each on 16 vCPUs (AMD EPYC).", "r²SCAN single point of the perfect supercell, with a search for lower electronic states, in the DFT code (288 atoms): 95 s on 8 vCPUs (AMD EPYC).", "HSE06 single point of the perfect supercell, with a search for lower electronic states, in the DFT code (288 atoms): 19 s on one H200.", "dielectric-dependent r²SCAN hybrid single point of the perfect supercell, with a search for lower electronic states, in the DFT code (288 atoms): 19 s on one H100."]}